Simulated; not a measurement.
{"step": "CH3C(C)(CH3)NH2* → CH3C(C)CH3* + NH2*", "face": "Ir(111)", "method": "r²SCAN+rVV10 single points in two plane-wave PAW programs, our DFT code and VASP 6.6.1 (at 600 eV, mostly on its GW or hard potentials, with real-space projectors and from a rough start in RPBE), on a saddle and the minima on its two sides, as rev-vdW-DF2 made them from a learned potential's path. They share the slab of 96 atoms, the k-mesh and the smearing. Both values are without spin, so that they can be compared. rev-vdW-DF2 found no moment at the saddle, though r²SCAN may have a lower, magnetic state. The minima needn't be the lowest states of the reactants and products, and a star marks what is adsorbed. This tests the programs, and says nothing of the functional's own error.", "bonded": {"before": "C to 3 Ir; N to 1 Ir", "top": "C to 3 Ir; N to 1 Ir", "after": "C to 3 Ir; C to 1 Ir; N to 1 Ir"}, "top_above_the_minimum_before_it_eV": {"our DFT code": 0.951, "VASP": 0.955, "difference": "0.004 eV, 0.4% of their mean size"}, "top_above_the_minimum_after_it_eV": {"our DFT code": 0.666, "VASP": 0.661, "difference": "0.005 eV, 0.8% of their mean size"}, "run_times": ["r²SCAN+rVV10 single point on a slab in our DFT code, with a search for lower electronic states, 3 runs (109 atoms): 382 to 457 s each on 16 vCPUs (AMD EPYC)."]}